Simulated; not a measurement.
{"material": "P3₁21 IrGe₄(0001) on Fm-3m K₂Pt(111)", "family": "metals on semiconductors and insulators", "design": {"substrate": "K2Pt", "film": "IrGe4", "fit": 1}, "method": "One abrupt interface between two stoichiometric slabs in vacuum, at 0 K, with the film strained to the substrate. Indices are on the axes of each space group's standard setting. Each crystal was relaxed beforehand in r²SCAN+rVV10 in VASP. The learned potential PET-MAD ranked its faces and endings, and with D3 chose the arrangement, and but for magnetic metals and some other magnets set the film's thinning and inner displacements and each slab's far face, which DFT holds as they are. r²SCAN+rVV10 in our DFT code (PAW, 480 eV, dipole correction) relaxed up to 6 Å on each side of the interface, and the same atoms of each slab alone, for up to three pairs of endings. The values are those of the pair with the highest work of separation less the cost of its two cuts, which is the potential's less what the bare slabs gain in DFT. Band edges are those of the unstrained bulk crystals in HSE06, plus any spin–orbit shift from r²SCAN in VASP, lined up by the atoms' potentials in each slab's middle, and followed to the interface along any field there.", "check_against_measurements": {"summary": "The barriers were compared with published measurements on 249 pairs, whatever face was measured and with a pair's two barriers related by its measured gap, and were 0.45 eV off for electrons and 0.53 for holes (root mean square), with the largest misses on wide gaps. Their differences between two substrates under one metal beat predicting none, though for electrons only narrowly without the gaps of over 5 eV, but those between two metals on one substrate didn't: they were 0.44 eV off against 0.38, though 70% of those measured at 0.2 eV or more had the right sign. The works were compared with those of 62 pairs, mostly from liquid drops on ceramics or glass and then raised by 28% (the median by which the solid metals' calculated surface energies exceed their liquids' measured surface tensions), and were 0.76 J/m² too high on average, most of all on nitrides, SiC and diamond, and their differences were worse than predicting none (1.04 against 0.54 J/m²). The dipole is unchecked. Where two metals' barriers were calculated to differ by 0.65 eV or more, the measured difference was typically a third of that, so a ranking of metals is the calculation's, and may not hold in real contacts. The 25 electron barriers that were calculated at 0.6 eV or less, with 1.5 eV or more for holes, were 0.5 eV too low on average. About a fifth of the library was added after this comparison: most of its magnets, ordered alloys and semimetals, every crystal of over 24 atoms, and those with Pr, Nd or a noble gas. Eleven electron barriers with those metals, seven of them Cr's, were then 0.77 eV off, or 0.43 without Cr on BN, which was 2.2 eV too low. Three more were stopped unfinished.", "properties": {"electron barrier": {"bar": "missed, with an error in a change of substrate of 0.63 eV, against a bar of 0.40 and 1.31 for predicting no change", "least_change_taken_as_resolved": "0.65 eV"}, "hole barrier": {"bar": "missed, with an error in a change of substrate of 0.80 eV, against a bar of 0.40 and 1.71 for predicting no change", "least_change_taken_as_resolved": "0.8 eV"}}, "failed": {"a barrier's change between two metals on one substrate": "an error of 0.44 eV, against a bar of 0.40 and 0.38 for predicting no change", "work of separation": "an error in a change of 1.04 J/m², against a bar of 0.45 and 0.54 for predicting no change"}}, "known_limit": "Against measurements of liquid metals on crystals with a gap, this method's works of separation did worse than predicting no change. They are those of ideal, clean faces, and can be many times the measured ones, above all on diamond, SiC and nitrides. Our DFT code often warns that a k-mesh, which is shifted off Γ, lacks the crystal's symmetry. For 107 bulk crystals with that warning, the HSE06 gaps were within 0.1 eV of VASP's. Its effect on the slabs is untested.", "warnings": ["Nothing tests how far the two crystals would react in time, or whether this interface could be grown. Other faces, endings or oxygen contents can give very different values."], "caution": "Some of these results are doubtful; see the notes after them.", "substrate": {"formula": "K2Pt", "space_group": "Fm-3m", "lattice_lengths_A": [7.495, 7.495, 7.495], "face": "(111)", "cells_in_the_ending": 1, "outer_planes_before_relaxing": "K, Pt at 1.1 Å, K at 2.2 Å", "on_the_relaxed_bare_face": "each element's outermost atom lies at a depth of 0.0 Å for K and 1.1 Å for Pt", "hse06_gap_eV": 1.82, "r2scan_rvv10_gap_without_spin_orbit_coupling_eV": 1.55, "spin_orbit_coupling_included": true, "bare_ionisation_energy_eV": 3.04, "bare_electron_affinity_eV": 1.22}, "film": {"formula": "IrGe4", "space_group": "P3_121", "lattice_lengths_A": [6.206, 6.206, 7.779], "face": "(0001)", "cells_in_the_ending": 1, "outer_planes_before_relaxing": "Ge, Ge at 0.9 Å, Ir at 1.3 Å, Ge at 1.7 Å (the cut goes through a plane of Ge₂, and leaves it partly filled, with Ge)", "on_the_relaxed_bare_face": "each element's outermost atom lies at a depth of 0.0 Å for Ge and 1.2 Å for Ir", "note": "The lattice lengths are the unstrained crystal's, and the bare levels the strained film's.", "bare_work_function_eV": 4.59}, "fit": "3 cells of IrGe₄(0001) on 4 of K₂Pt(111), with [10-10] along [10-1], in 97.3 Å² and 147 atoms; the film is strained by −1.4% and −1.4% in the plane and +1.0% along its normal", "values": {"electron_barrier_eV": 0.22, "hole_barrier_eV": 1.61, "work_of_separation_J_per_m2": 1.4, "shortest_distance_across_A": 2.36, "interface_dipole_eV": 3.16}, "standard_errors": {"work_of_separation_J_per_m2": 0.02, "electron_barrier_eV": 0.21, "hole_barrier_eV": 0.21, "interface_dipole_eV": 0.22, "shortest_distance_across_A": 0.02}, "definitions": {"electron_barrier_eV": "The substrate's conduction edge less the Fermi level.", "hole_barrier_eV": "The Fermi level less the substrate's valence edge.", "work_of_separation_J_per_m2": "The energy to part the interface into two relaxed slabs, with the film still strained.", "shortest_distance_across_A": "The shortest distance between an atom of the substrate and one of the film.", "interface_dipole_eV": "How far joining raises the film's levels against the substrate's, from where a common vacuum level puts them.", "standard_errors": "Rough allowances for tied endings, a field in a slab, charge in r²SCAN's bands or a semimetal's gap on the k-mesh. They aren't statistical, and leave out the method's own error."}, "search": ["the learned potential PET-MAD, with D3's dispersion, relaxed 48 placings of 3 pairs of endings, and has a work of separation of 1.41 J/m² for this one", "K₂Pt ends, before relaxing and in one cell of its face, in K, Pt at 1.1 Å, K at 2.2 Å", "IrGe₄ ends, before relaxing and in one cell of its face, in Ge, Ge at 0.9 Å, Ir at 1.3 Å, Ge at 1.7 Å (the cut goes through a plane of Ge₂, and leaves it partly filled, with Ge)", "IrGe₄ is chiral, and the search may have laid it in either hand"], "other_endings": ["in the same DFT with IrGe₄ ending in Ge, Ir at 0.4 Å, Ge at 0.8 Å, Ge₂ at 1.7 Å, which ranks 0.03 J/m² behind: electron barrier 0.20 eV, hole barrier 1.62 eV, dipole +3.10 eV and work of separation 1.44 J/m², with a bare work function of 4.51 eV for IrGe₄ and Ge–Pt nearest across (its joined cell's furthest atom, of Ge, moved 2.95 Å; less sure, for charge in r²SCAN's own bands, a rearranged joined cell and a rearranged bare slab)", "in the same DFT with IrGe₄ ending in Ge₂, Ge at 0.9 Å, Ir at 1.3 Å, Ge at 1.7 Å, which ranks 0.07 J/m² behind: electron barrier 0.35 eV, hole barrier 1.47 eV, dipole +3.33 eV and work of separation 1.36 J/m², with a bare work function of 4.90 eV for IrGe₄ and Ge–Pt nearest across (its joined cell's furthest atom, of K, moved 2.41 Å; less sure, for a rearranged joined cell)", "another pair of endings ties with the first, in this ranking or in the potential's alone, so its values could have come first"], "bonding": "shortest distance across 2.36 Å (Ge–Pt, the film's atom first); contacts within 1.17 times their covalent radii and 0.7 Å of both atoms' shortest: Ge–Pt 6.2 per nm² at 2.36–2.44 Å, Ir–Pt 1.0 per nm² at 2.90 Å, Ir–K 4.1 per nm² at 3.08–3.71 Å, Ge–K 9.2 per nm² at 3.18–3.78 Å", "structure": {"cell_A": [[10.6, 0.0, 0.0], [-5.3, 9.18, 0.0], [0.0, 0.0, 51.2]], "symbols": "K Pt K K Pt K K Pt K K Pt K K Pt K K Pt K K Pt K K Pt K K Pt K K Pt K K Pt K K Pt K K Pt K K Pt K K Pt K K Pt K K Pt K K Pt K K Pt K K Pt K K Pt K K Pt K K Pt K K Pt K Ge Ge Ir Ge Ge Ge Ge Ir Ge Ge Ge Ge Ir Ge Ge Ge Ge Ir Ge Ge Ge Ge Ir Ge Ge Ge Ge Ir Ge Ge Ge Ge Ir Ge Ge Ge Ge Ir Ge Ge Ge Ge Ir Ge Ge Ge Ge Ir Ge Ge Ge Ge Ir Ge Ge Ge Ge Ir Ge Ge Ge Ge Ir Ge Ge Ge Ge Ir Ge Ge Ge Ge Ir Ge Ge", "substrate_atoms": 72, "positions_from_the_learned_potential_A": [[0.01, 0.01, 6.59], [2.66, 1.54, 7.75], [0.01, 3.07, 8.83], [2.65, 1.53, 10.98], [0.0, 3.06, 12.05], [0.0, 0.0, 13.13], [0.0, 3.06, 15.29], [0.0, 0.0, 16.37], [2.65, 1.53, 17.46], [0.0, 0.0, 19.62], [2.65, 1.53, 20.7], [0.0, 3.06, 21.78], [2.65, 1.53, 23.95], [-0.0, 3.06, 25.03], [0.01, 0.01, 25.65], [0.0, 2.57, 28.24], [-5.04, 8.87, 30.36], [1.78, 2.71, 30.93], [-2.64, 4.6, 6.59], [0.01, 6.13, 7.75], [-2.64, 7.66, 8.83], [0.0, 6.12, 10.98], [-2.65, 7.65, 12.05], [-2.65, 4.59, 13.13], [-2.65, 7.65, 15.29], [-2.65, 4.59, 16.37], [-0.0, 6.12, 17.46], [-2.65, 4.59, 19.62], [0.0, 6.12, 20.7], [-2.65, 7.65, 21.78], [0.0, 6.12, 23.95], [-2.65, 7.65, 25.03], [7.91, 4.53, 26.22], [-2.89, 8.15, 28.13], [7.96, 3.59, 29.4], [-0.55, 6.26, 29.84], [5.31, 0.01, 6.59], [7.96, 1.54, 7.75], [5.31, 3.07, 8.83], [7.95, 1.53, 10.98], [5.3, 3.06, 12.05], [5.3, 0.0, 13.13], [5.3, 3.06, 15.29], [5.3, 0.0, 16.37], [7.95, 1.53, 17.46], [5.3, 0.0, 19.62], [7.95, 1.53, 20.7], [5.3, 3.06, 21.78], [7.95, 1.53, 23.95], [5.3, 3.06, 25.03], [5.36, 0.02, 26.04], [4.96, 2.87, 28.53], [4.19, 0.5, 30.55], [7.39, 0.32, 30.76], [2.66, 4.6, 6.59], [5.31, 6.13, 7.75], [2.66, 7.66, 8.83], [5.3, 6.12, 10.98], [2.65, 7.65, 12.05], [2.65, 4.59, 13.13], [2.65, 7.65, 15.29], [2.65, 4.59, 16.37], [5.3, 6.12, 17.46], [2.65, 4.59, 19.62], [5.3, 6.12, 20.7], [2.65, 7.65, 21.78], [5.3, 6.12, 23.95], [2.65, 7.65, 25.03], [2.62, 4.62, 26.14], [3.25, 7.83, 28.17], [2.5, 5.21, 29.44], [5.71, 5.65, 30.38], [2.48, 1.78, 44.61], [-1.48, 2.7, 43.9], [7.72, 0.77, 43.24], [6.48, 2.95, 43.09], [2.9, 1.63, 42.05], [5.65, 0.06, 42.11], [8.87, 1.22, 41.17], [0.73, 0.99, 40.73], [4.96, 1.81, 40.38], [2.4, 8.59, 39.46], [7.7, 2.67, 39.44], [-0.14, 1.82, 38.54], [4.06, 1.0, 38.13], [6.55, 1.17, 37.72], [2.0, 1.72, 36.8], [9.7, 0.09, 36.85], [-1.5, 2.91, 35.89], [7.69, 0.85, 35.52], [6.29, 2.86, 35.18], [2.9, 1.72, 33.99], [5.65, 0.08, 34.05], [9.01, 1.29, 33.37], [0.78, 0.78, 33.1], [4.94, 1.9, 32.36], [8.15, 3.4, 31.74], [2.48, 7.9, 44.61], [-1.48, 8.82, 43.9], [-2.88, 6.89, 43.24], [-4.12, 9.07, 43.09], [2.9, 7.75, 42.05], [5.65, 6.18, 42.11], [-1.73, 7.34, 41.17], [0.73, 7.11, 40.73], [4.96, 7.93, 40.38], [-2.9, 5.53, 39.46], [-2.9, 8.79, 39.44], [-0.14, 7.94, 38.54], [4.06, 7.12, 38.13], [-4.05, 7.29, 37.72], [1.97, 7.84, 36.79], [-0.87, 6.21, 36.84], [-1.51, 9.07, 35.84], [-2.9, 6.95, 35.54], [-4.29, 8.99, 35.25], [2.75, 7.94, 34.07], [5.7, 6.2, 34.1], [-1.71, 7.22, 33.32], [0.71, 6.98, 33.01], [4.69, 7.9, 32.44], [-2.97, 8.67, 31.61], [7.78, 4.84, 44.61], [3.82, 5.76, 43.9], [2.42, 3.83, 43.24], [1.18, 6.01, 43.09], [-2.4, 4.69, 42.05], [0.35, 3.12, 42.11], [3.57, 4.28, 41.17], [6.03, 4.05, 40.73], [-0.34, 4.87, 40.38], [2.4, 2.47, 39.46], [2.4, 5.73, 39.44], [5.16, 4.88, 38.54], [-1.24, 4.06, 38.13], [1.25, 4.23, 37.72], [7.27, 4.77, 36.82], [4.42, 3.15, 36.85], [3.79, 6.0, 35.84], [2.43, 3.88, 35.52], [1.02, 5.91, 35.15], [-2.44, 4.8, 34.21], [0.44, 3.02, 34.23], [3.68, 4.26, 33.31], [6.13, 3.96, 33.07], [-0.41, 4.76, 32.65], [2.57, 6.03, 31.69]], "relaxed_positions_A": [[0.01, 0.01, 6.59], [2.66, 1.54, 7.75], [0.01, 3.07, 8.83], [2.65, 1.53, 10.98], [0.0, 3.06, 12.05], [0.0, 0.0, 13.13], [0.0, 3.06, 15.29], [0.0, 0.0, 16.37], [2.65, 1.53, 17.46], [0.0, 0.0, 19.62], [2.65, 1.53, 20.7], [0.0, 3.06, 21.78], [2.65, 1.53, 23.95], [0.0, 3.06, 25.03], [-0.01, 0.03, 25.65], [0.01, 2.65, 28.27], [-5.08, 8.91, 30.43], [1.82, 2.72, 30.93], [-2.64, 4.6, 6.59], [0.01, 6.13, 7.75], [-2.64, 7.66, 8.83], [0.0, 6.12, 10.98], [-2.65, 7.65, 12.05], [-2.65, 4.59, 13.13], [-2.65, 7.65, 15.29], [-2.65, 4.59, 16.37], [0.0, 6.12, 17.46], [-2.65, 4.59, 19.62], [0.0, 6.12, 20.7], [-2.65, 7.65, 21.78], [0.0, 6.12, 23.95], [-2.65, 7.65, 25.03], [7.91, 4.52, 26.2], [-2.92, 8.19, 28.15], [7.91, 3.57, 29.39], [-0.57, 6.25, 29.87], [5.31, 0.01, 6.59], [7.96, 1.54, 7.75], [5.31, 3.07, 8.83], [7.95, 1.53, 10.98], [5.3, 3.06, 12.05], [5.3, 0.0, 13.13], [5.3, 3.06, 15.29], [5.3, 0.0, 16.37], [7.95, 1.53, 17.46], [5.3, 0.0, 19.62], [7.95, 1.53, 20.7], [5.3, 3.06, 21.78], [7.95, 1.53, 23.95], [5.3, 3.06, 25.03], [5.36, 0.04, 26.06], [4.9, 2.91, 28.53], [4.22, 0.52, 30.56], [7.43, 0.37, 30.76], [2.66, 4.6, 6.59], [5.31, 6.13, 7.75], [2.66, 7.66, 8.83], [5.3, 6.12, 10.98], [2.65, 7.65, 12.05], [2.65, 4.59, 13.13], [2.65, 7.65, 15.29], [2.65, 4.59, 16.37], [5.3, 6.12, 17.46], [2.65, 4.59, 19.62], [5.3, 6.12, 20.7], [2.65, 7.65, 21.78], [5.3, 6.12, 23.95], [2.65, 7.65, 25.03], [2.61, 4.63, 26.1], [3.22, 7.84, 28.15], [2.49, 5.23, 29.44], [5.71, 5.66, 30.38], [2.47, 1.75, 44.62], [-1.48, 2.67, 43.91], [7.72, 0.74, 43.25], [6.48, 2.92, 43.1], [2.89, 1.59, 42.06], [5.65, 0.03, 42.12], [8.87, 1.18, 41.18], [0.73, 0.96, 40.74], [4.96, 1.78, 40.39], [2.39, 8.56, 39.47], [7.69, 2.64, 39.45], [-0.14, 1.79, 38.55], [4.06, 0.97, 38.14], [6.55, 1.14, 37.74], [2.0, 1.68, 36.81], [9.7, 0.06, 36.85], [-1.52, 2.88, 35.91], [7.69, 0.81, 35.52], [6.28, 2.85, 35.21], [2.91, 1.73, 34.02], [5.69, 0.04, 34.1], [9.03, 1.35, 33.39], [0.79, 0.77, 33.08], [4.98, 1.87, 32.41], [8.19, 3.45, 31.73], [2.47, 7.87, 44.62], [-1.48, 8.79, 43.91], [-2.88, 6.86, 43.25], [-4.12, 9.04, 43.1], [2.89, 7.71, 42.06], [5.65, 6.15, 42.12], [-1.73, 7.3, 41.18], [0.73, 7.08, 40.74], [4.96, 7.9, 40.39], [-2.91, 5.5, 39.47], [-2.91, 8.75, 39.45], [-0.14, 7.91, 38.55], [4.06, 7.09, 38.14], [-4.05, 7.26, 37.74], [1.97, 7.8, 36.82], [-0.88, 6.18, 36.85], [-1.49, 9.04, 35.84], [-2.9, 6.92, 35.52], [-4.29, 8.96, 35.25], [2.77, 7.89, 34.14], [5.71, 6.16, 34.11], [-1.69, 7.24, 33.32], [0.73, 6.97, 33.02], [4.68, 7.87, 32.47], [-2.94, 8.64, 31.57], [7.77, 4.81, 44.62], [3.82, 5.73, 43.91], [2.42, 3.8, 43.25], [1.18, 5.98, 43.1], [-2.41, 4.65, 42.06], [0.35, 3.09, 42.12], [3.57, 4.24, 41.18], [6.03, 4.02, 40.74], [-0.34, 4.84, 40.39], [2.39, 2.44, 39.47], [2.39, 5.7, 39.45], [5.16, 4.85, 38.55], [-1.24, 4.03, 38.14], [1.25, 4.2, 37.74], [7.26, 4.75, 36.84], [4.41, 3.12, 36.86], [3.81, 5.96, 35.86], [2.42, 3.86, 35.53], [1.02, 5.9, 35.19], [-2.42, 4.79, 34.21], [0.46, 2.99, 34.24], [3.69, 4.26, 33.32], [6.15, 3.94, 33.06], [-0.35, 4.76, 32.66], [2.6, 6.08, 31.67]], "largest_force_eV_per_A": 0.018}, "notes_on_the_results": {"warnings": ["The Fermi level has reached r²SCAN's own conduction band, whose carriers hold it back, so the barriers are less sure. The edges are read just behind the relaxed atoms.", "The joined cell has rearranged, moving an atom of Pt in K₂Pt by 1.7 Å, and another search could end elsewhere."]}, "run_times": ["structure search with the learned potential PET-MAD and D3 (147 atoms): 443 s on 16 vCPUs (AMD EPYC).", "r²SCAN+rVV10 potentials and edges of a bulk crystal in our DFT code (3 atoms): 7 s on 16 vCPUs (AMD EPYC).", "HSE06 band edges of a bulk crystal in our DFT code (3 atoms): 7 s on 16 vCPUs (AMD EPYC).", "r²SCAN+rVV10 relaxation of a slab in our DFT code, 7 runs (72 to 147 atoms): 79 to 635 s each on 16 vCPUs (AMD EPYC, Intel Xeon).", "r²SCAN+rVV10 single point of a slab in our DFT code, 3 runs (147 atoms): 318 to 415 s each on 60 vCPUs (Intel Xeon).", "r²SCAN+rVV10 single point of a slab in our DFT code, 4 runs (72 to 75 atoms): 97 to 160 s each on 16 vCPUs (AMD EPYC)."]}